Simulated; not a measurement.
{"formula": "Rb2PdPoO6", "space_group": "P-3m1", "property": "effective masses", "method": {"name": "r²SCAN without spin–orbit coupling or phonons, as the bare bands' conductivity masses, averaged over each edge's carriers at 300 K", "program": "The DFT code and BoltzTraP2 26.3.1"}, "notes": ["A carrier's mass is the harmonic mean over directions.", "The distance to the next band is the least at one k-point, among the states within 0.1 eV of the edge.", "A density-of-states mass gives the effective density of states at 300 K, and can lie under the conductivity mass where a band isn't parabolic.", "Spin–orbit coupling on its heavy atoms can change the masses markedly.", "The remaining notes are on the crystal's structure and ground state.", "Nearly all the compounds of Po from which the hull is built are copies of like elements' compounds, so a missing competing phase is likelier than usual.", "In our tests on compounds of Rh, Ir, Pd, Pt or Au with oxygen or a halogen, the gap in r²SCAN was typically 30 to 50% narrower than HSE06's, which may itself be too wide."], "caution": "Some of these results are doubtful; see the notes after them.", "values": {"electron_mass_mₑ": 1.9, "electron_masses_by_direction_mₑ": {"in the ab plane": 1.7, "along c": 2.7}, "electron_density_of_states_mass_mₑ": 1.7, "effective_density_of_conduction_states_at_300_K_per_cm3": 5.5e+19, "conduction_bottom_at": "Γ", "distance_to_the_next_conduction_band_eV": 0.77, "hole_mass_mₑ": 6.2, "hole_masses_by_direction_mₑ": {"in the ab plane": 12, "along c": 3.1}, "hole_density_of_states_mass_mₑ": 12, "effective_density_of_valence_states_at_300_K_per_cm3": 1e+21, "valence_top_at": "M", "distance_to_the_next_valence_band_eV": 0.0}, "structure": {"cell": {"a": 6.184, "c": 5.535}, "sites": [["Rb", "2d", "1/3", "2/3", 0.1543], ["Pd", "1a", 0, 0, 0], ["Po", "1b", 0, 0, 0.5], ["O", "6i", 0.1411, 0.8589, 0.7586]], "relaxed_in": "r²SCAN", "starting_structure": "a guess, made by putting other elements into another crystal's structure, with its cell estimated from like compounds, by learned potentials and a fit to DFT's volumes"}, "ground_state": {"method": "r²SCAN", "program": "dft", "energy_above_hull_meV_per_atom": 32, "magnetic_order": "none"}, "notes_on_the_results": {"notes": ["The valence band comes within 0.02 eV of its top at Γ too."], "on_the_method": {"known_error": "We have no test on bands as narrow as its holes', whose masses depend strongly on the functional, and whose real carriers often hop as small polarons."}}, "run_times": {"this_property": ["r²SCAN single point with band energies (10 atoms, 4×4×4 k-mesh, bands at 51 k-points): 18 s on 4 vCPUs (Intel Xeon).", "r²SCAN single point with band energies, 3 runs (10 atoms, 4×4×4 k-mesh): from 10 s (bands at 137 k-points) to 20 s (bands at 320 k-points) on 16 vCPUs (Intel Xeon), summing to 44 s.", "BoltzTraP2, band interpolation and Boltzmann transport (10 atoms, 8 bands, 156 irreducible k-points): 6 s on 4 vCPUs (AMD EPYC).", "Together these used 13 vCPU-minutes."]}}